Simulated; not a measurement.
{"material": "Pa-3 SrN₂O₆(111) on R3m Sb₂TeSe₂(0001)", "family": "junctions of semiconductors and insulators", "design": {"substrate": "Sb2TeSe2", "film": "SrN2O6", "fit": 1}, "method": "One abrupt interface between two stoichiometric slabs in vacuum, at 0 K, with the film strained to the substrate. Indices are on the axes of each space group's standard setting. Each crystal was relaxed beforehand in r²SCAN+rVV10 in VASP. The learned potential PET-MAD ranked its faces and endings, and with D3 chose the arrangement, and but for magnetic metals and some other magnets set the film's thinning and inner displacements and each slab's far face, which DFT holds as they are. r²SCAN+rVV10 in our DFT code (PAW, 480 eV, dipole correction) relaxed up to 6 Å on each side of the interface, and the same atoms of each slab alone, for up to three pairs of endings. The values are those of the pair with the highest work of separation less the cost of its two cuts, which is the potential's less what the bare slabs gain in DFT. Band edges are those of the unstrained bulk crystals in HSE06, plus any spin–orbit shift, lined up by the atoms' potentials in each slab's middle, and followed to the interface along any field there. The spin–orbit shifts of Sb₂TeSe₂ are HSE06's own, on that build. They're how far the whole zone's edges move, against the mean potential, when the coupling is turned on. The spin–orbit shifts of SrN₂O₆ are from r²SCAN in VASP. A bare slab's levels follow its field only until a band edge reaches the Fermi level, but the dipole follows it all the way, as the joined cell's levels do.", "check_against_measurements": {"summary": "The valence offsets were compared with published measurements on 103 pairs, whatever face was measured, and the conduction offsets on 40, many of them derived from measured gaps. They were 0.91 and 0.93 eV off (root mean square). Half of the valence offsets were within 0.38 eV, but 19 missed by over 1 eV, and the worst by 3.9 eV. Sorted afterwards, those with a face that is said to be made neutral by a partly filled plane, or with a warning of a field, did no better than predicting no change, and those with a gap of over 6 eV were about 1.2 eV off. The work and the dipole are unchecked. About a fifth of the library was added after this comparison: most of its magnets, ordered alloys and semimetals, every crystal of over 24 atoms, and those with Pr, Nd or a noble gas.", "properties": {"valence offset": {"bar": "missed, with a mean error in a change of 0.92 eV, against a bar of 0.35 and 1.76 for predicting no change", "least_change_taken_as_resolved": "0.95 eV"}, "conduction offset": {"bar": "missed, with a mean error in a change of 0.70 eV, against a bar of 0.35 and 1.42 for predicting no change", "least_change_taken_as_resolved": "0.95 eV"}}}, "known_limit": "Our DFT code often warns that a k-mesh, which is shifted off Γ, lacks the crystal's symmetry. For 107 bulk crystals with that warning, the HSE06 gaps were within 0.1 eV of VASP's. Its effect on the slabs is untested.", "warnings": ["Only those faces of SrN₂O₆ that have small cells were tried, so it may have one of lower energy.", "Nothing tests how far the two crystals would react in time, or whether this interface could be grown. Other faces, endings or oxygen contents can give very different values."], "caution": "Some of these results are doubtful; see the notes after them.", "substrate": {"formula": "Sb2TeSe2", "space_group": "R3m", "lattice_lengths_A": [4.113, 4.113, 29.757], "face": "(0001)", "cells_in_the_ending": 1, "outer_planes_before_relaxing": "Te, Sb at 1.8 Å", "on_the_relaxed_bare_face": "each element's outermost atom lies at a depth of 0.0 Å for Te, 1.8 Å for Sb and 3.6 Å for Se", "hse06_gap_eV": 0.33, "r2scan_rvv10_gap_without_spin_orbit_coupling_eV": 0.57, "spin_orbit_coupling_included": true, "bare_ionisation_energy_eV": null, "bare_electron_affinity_eV": null}, "film": {"formula": "SrN2O6", "space_group": "Pa-3", "lattice_lengths_A": [7.684, 7.684, 7.684], "face": "(111)", "cells_in_the_ending": 1, "outer_planes_before_relaxing": "O₆, N₃ at 0.6 Å, NO₆ at 1.9 Å, Sr₄NO₃ at 2.2 Å", "on_the_relaxed_bare_face": "each element's outermost atom lies at a depth of 0.0 Å for O, 0.6 Å for N and 2.0 Å for Sr", "note": "The lattice lengths are the unstrained crystal's, and the bare levels the strained film's.", "hse06_gap_eV": 5.78, "r2scan_rvv10_gap_without_spin_orbit_coupling_eV": 4.31, "spin_orbit_coupling_included": true, "bare_ionisation_energy_eV": 9.86, "bare_electron_affinity_eV": 4.08}, "fit": "1 cell of SrN₂O₆(111) on 7 of Sb₂TeSe₂(0001), with [1-10] along [41-50], in 102.6 Å² and 285 atoms; the film is strained by +0.1% and +0.1% in the plane and +0.1% along its normal", "values": {"valence_offset_eV": -4.45, "conduction_offset_eV": 1.0, "work_of_separation_J_per_m2": 0.17, "shortest_distance_across_A": 3.27, "interface_dipole_eV": 0.46, "alignment": "straddling (type I), with the lower conduction edge in Sb₂TeSe₂ and the higher valence edge in Sb₂TeSe₂"}, "standard_errors": {"valence_offset_eV": 0.1, "conduction_offset_eV": 0.1, "interface_dipole_eV": 0.1}, "definitions": {"valence_offset_eV": "The film's valence edge less the substrate's.", "conduction_offset_eV": "The film's conduction edge less the substrate's.", "work_of_separation_J_per_m2": "The energy to part the interface into two relaxed slabs, with the film still strained.", "shortest_distance_across_A": "The shortest distance between an atom of the substrate and one of the film.", "interface_dipole_eV": "How far joining raises the film's levels against the substrate's, from where a common vacuum level puts them.", "standard_errors": "Rough allowances for tied endings, a field in a slab, charge in r²SCAN's bands or a semimetal's gap on the k-mesh. They aren't statistical, and leave out the method's own error."}, "search": ["the learned potential PET-MAD, with D3's dispersion, relaxed 32 placings, and has a work of separation of 0.29 J/m² for this one", "Sb₂TeSe₂ ends, before relaxing and in one cell of its face, in Te, Sb at 1.8 Å", "SrN₂O₆ ends, before relaxing and in one cell of its face, in O₆, N₃ at 0.6 Å, NO₆ at 1.9 Å, Sr₄NO₃ at 2.2 Å"], "other_endings": [], "bonding": "shortest distance across 3.27 Å (O–Te, the film's atom first); contacts within 1.17 times their covalent radii and 0.7 Å of both atoms' shortest: none", "structure": {"cell_A": [[-2.057, 10.687, 0.0], [-8.227, -7.125, 0.0], [0.0, 0.0, 64.8]], "symbols": "Se Sb Se Sb Te Se Sb Se Sb Te Se Sb Se Sb Te Se Sb Se Sb Te Se Sb Se Sb Te Se Sb Se Sb Te Se Sb Se Sb Te Se Sb Se Sb Te Se Sb Se Sb Te Se Sb Se Sb Te Se Sb Se Sb Te Se Sb Se Sb Te Se Sb Se Sb Te Se Sb Se Sb Te Se Sb Se Sb Te Se Sb Se Sb Te Se Sb Se Sb Te Se Sb Se Sb Te Se Sb Se Sb Te Se Sb Se Sb Te Se Sb Se Sb Te O O O O O O N N N O O O N O O O Sr Sr Sr Sr O O O N O O O N N N O O O O O O O O O O O O N N N O O O N O O O Sr Sr Sr Sr O O O N O O O N N N O O O O O O O O O O O O N N N O O O N O O O Sr Sr Sr Sr O O O N O O O N N N O O O O O O O O O O O O N N N O O O N O O O Sr Sr Sr Sr O O O N O O O N N N O O O O O O O O O O O O N N N O O O N O O O Sr Sr Sr Sr O O O N O O O N N N O O O O O O", "substrate_atoms": 105, "positions_from_the_learned_potential_A": [[-6.17, -1.19, 6.71], [-4.11, -0.0, 8.2], [-4.11, -2.37, 10.03], [-6.17, -1.19, 11.88], [-6.17, -3.56, 13.65], [-4.11, -2.37, 16.64], [-6.17, -1.19, 18.15], [-6.17, -3.56, 19.95], [-4.11, -2.37, 21.8], [-6.17, -1.19, 23.57], [-6.17, -3.56, 26.56], [-4.11, -2.37, 28.06], [-6.16, -1.18, 29.85], [-4.13, 7.13, 31.72], [-4.1, -2.35, 33.47], [-8.22, 2.37, 6.71], [-6.17, 3.56, 8.2], [-6.16, 1.19, 10.03], [-8.23, 2.37, 11.88], [-8.23, 0.0, 13.65], [-6.17, 1.19, 16.64], [-8.23, 2.37, 18.15], [-8.23, 0.0, 19.95], [-6.17, 1.19, 21.8], [-8.23, 2.37, 23.57], [-8.23, 0.0, 26.56], [-6.17, 1.19, 28.06], [-8.23, 2.37, 29.85], [-4.12, 0.01, 31.71], [-6.18, 1.2, 33.4], [-4.11, 2.37, 6.71], [-2.05, 3.56, 8.2], [-2.05, 1.19, 10.03], [-4.11, 2.37, 11.88], [-4.11, 0.0, 13.65], [-2.06, 1.19, 16.64], [-4.11, 2.37, 18.15], [-4.11, 0.0, 19.95], [-2.06, 1.19, 21.8], [-4.11, 2.37, 23.57], [-4.11, 0.0, 26.56], [-2.06, 1.19, 28.06], [-4.13, 2.38, 29.86], [-0.02, 0.01, 31.78], [-2.08, 1.19, 33.51], [-6.17, 5.94, 6.71], [-4.11, 7.12, 8.2], [-4.11, 4.75, 10.03], [-6.17, 5.94, 11.88], [-6.17, 3.56, 13.65], [-4.11, 4.75, 16.64], [-6.17, 5.94, 18.15], [-6.17, 3.56, 19.95], [-4.11, 4.75, 21.8], [-6.17, 5.94, 23.57], [-6.17, 3.56, 26.56], [-4.11, 4.75, 28.06], [-6.19, 5.96, 29.85], [-2.06, 3.57, 31.78], [-4.16, 4.76, 33.46], [-8.22, -4.75, 6.71], [-6.17, -3.56, 8.2], [-8.22, 4.75, 10.03], [-8.23, -4.75, 11.88], [-10.28, 3.56, 13.65], [-8.23, 4.75, 16.64], [-8.23, -4.75, 18.15], [-10.28, 3.56, 19.95], [-8.23, 4.75, 21.8], [-8.23, -4.75, 23.57], [-10.28, 3.56, 26.56], [-8.23, 4.75, 28.06], [-8.23, -4.75, 29.89], [-6.19, 3.56, 31.71], [-8.22, 4.75, 33.51], [-2.05, 5.94, 6.71], [-8.22, -0.0, 8.2], [-8.22, -2.37, 10.03], [-2.06, 5.94, 11.88], [-2.06, 3.56, 13.65], [-8.23, -2.37, 16.64], [-2.06, 5.94, 18.15], [-2.06, 3.56, 19.95], [-8.23, -2.37, 21.8], [-2.06, 5.94, 23.57], [-2.06, 3.56, 26.56], [-8.23, -2.37, 28.06], [-2.07, 5.91, 29.85], [-6.18, -3.58, 31.78], [-8.24, -2.36, 33.51], [-2.05, -1.19, 6.71], [-10.28, 3.56, 8.2], [-2.05, 8.31, 10.03], [-2.06, -1.19, 11.88], [-4.11, 7.12, 13.65], [-2.06, 8.31, 16.64], [-2.06, -1.19, 18.15], [-4.11, 7.12, 19.95], [-2.06, 8.31, 21.8], [-2.06, -1.19, 23.57], [-4.11, 7.12, 26.56], [-2.06, 8.31, 28.06], [-2.03, -1.18, 29.85], [-8.23, -0.01, 31.7], [-2.06, 8.27, 33.46], [-8.61, -0.99, 58.04], [-3.17, 0.33, 58.05], [-7.06, 4.41, 58.05], [-3.03, -1.84, 58.09], [-5.24, 5.6, 58.09], [-2.33, 7.11, 58.09], [-2.97, -0.77, 57.49], [-6.2, 5.12, 57.49], [-1.43, 6.52, 57.49], [-6.32, 5.34, 56.24], [-1.58, 6.29, 56.24], [-2.7, -0.77, 56.24], [-6.27, 1.24, 56.23], [-5.57, 0.21, 56.21], [-5.74, 2.37, 56.23], [-7.52, 1.14, 56.22], [-4.21, 7.18, 56.17], [-7.38, -1.7, 55.91], [-3.18, 1.76, 55.91], [-8.27, 3.66, 55.91], [-0.97, 3.33, 56.27], [-0.45, 1.22, 56.25], [-7.12, -4.4, 56.25], [-8.33, -4.7, 56.27], [-2.09, 9.06, 55.71], [-4.86, -2.6, 55.71], [-3.65, 4.39, 55.71], [-3.28, 4.54, 54.53], [-2.4, 9.3, 54.53], [-4.91, -3.0, 54.53], [-3.38, 5.65, 53.98], [-3.31, 8.66, 53.97], [-5.95, 7.22, 53.98], [-5.99, -2.93, 53.89], [-2.81, 3.56, 53.89], [-10.02, 3.08, 53.9], [-2.47, 0.58, 53.67], [-7.59, 4.86, 53.67], [-8.75, -1.72, 53.67], [-7.1, 2.75, 53.61], [-7.17, -0.24, 53.61], [-4.54, 1.2, 53.61], [-7.15, 3.87, 53.05], [-8.11, -0.85, 53.04], [-3.55, 0.69, 53.05], [-8.39, -0.59, 51.85], [-3.63, 0.28, 51.87], [-6.77, 3.99, 51.87], [-8.33, -4.7, 51.68], [-7.49, -5.64, 51.68], [-7.93, -3.51, 51.68], [-1.33, 2.17, 51.68], [-6.27, 1.23, 51.53], [-1.13, -0.55, 51.53], [-5.24, -4.11, 51.53], [-2.16, 4.79, 51.53], [-3.0, -2.58, 51.39], [-4.6, 5.97, 51.39], [-2.98, 7.43, 51.39], [-4.21, 7.17, 51.4], [-4.13, 3.04, 51.2], [-8.91, 2.18, 51.2], [-5.77, -1.52, 51.2], [-5.39, -1.38, 50.01], [-4.45, 3.3, 50.0], [-8.98, 1.76, 50.01], [-5.47, -0.25, 49.46], [-5.38, 2.66, 49.45], [-7.96, 1.27, 49.46], [-1.83, 8.96, 49.38], [-4.91, -2.35, 49.38], [-3.84, 4.2, 49.37], [-6.59, 5.37, 49.25], [-1.46, 6.01, 49.25], [-2.51, -0.57, 49.24], [-0.9, 3.9, 49.17], [-0.97, 0.97, 49.16], [-6.64, -4.75, 49.17], [-0.98, 5.03, 48.62], [-1.9, 0.33, 48.61], [-7.68, 5.44, 48.62], [-2.22, 0.59, 47.42], [-7.75, 5.03, 47.43], [-8.82, -1.95, 47.43], [-4.21, 7.17, 47.24], [-3.38, 6.23, 47.24], [-3.81, 8.37, 47.24], [-5.45, 6.92, 47.24], [-8.33, -4.7, 47.09], [-5.24, 4.2, 47.09], [-9.36, 0.64, 47.1], [-4.21, -1.14, 47.09], [-7.11, 2.17, 46.95], [-6.66, 0.04, 46.95], [-5.04, 1.49, 46.95], [-6.27, 1.23, 46.96], [-6.19, -2.9, 46.76], [-2.74, 3.36, 46.76], [-9.89, 3.23, 46.76], [-9.5, 3.37, 45.57], [-6.51, -2.64, 45.57], [-2.8, 2.95, 45.58], [-7.52, -6.18, 45.02], [-7.44, -3.28, 45.01], [-1.79, 2.46, 45.02], [-3.89, 3.03, 44.94], [-9.02, 2.4, 44.94], [-5.9, -1.74, 44.93], [-8.65, -0.56, 44.82], [-3.51, 0.07, 44.81], [-6.62, 4.18, 44.8], [-2.96, -2.04, 44.74], [-5.08, 5.72, 44.72], [-2.53, 7.12, 44.73], [-3.04, -0.91, 44.18], [-6.01, 5.08, 44.17], [-1.51, 6.63, 44.18], [-6.34, 5.34, 42.98], [-1.58, 6.22, 42.99], [-2.65, -0.76, 42.99], [-6.27, 1.23, 42.8], [-5.43, 0.29, 42.8], [-5.87, 2.43, 42.81], [-7.5, 0.98, 42.8], [-4.21, 7.17, 42.65], [-7.3, -1.74, 42.66], [-3.19, 1.83, 42.66], [-8.33, 3.61, 42.65], [-0.94, 3.36, 42.51], [-0.49, 1.23, 42.52], [-7.1, -4.45, 42.51], [-8.33, -4.7, 42.52], [-2.07, 8.98, 42.32], [-4.79, -2.57, 42.33], [-3.72, 4.42, 42.32], [-3.37, 4.53, 41.14], [-2.34, 9.23, 41.13], [-4.87, -2.93, 41.14], [-3.47, 5.63, 40.55], [-3.25, 8.59, 40.54], [-5.92, 7.3, 40.54], [-5.96, -2.82, 40.52], [-2.92, 3.53, 40.52], [-9.93, 2.99, 40.51], [-2.46, 0.58, 40.3], [-7.6, 4.83, 40.3], [-8.73, -1.71, 40.3], [-7.07, 2.73, 40.16], [-7.16, -0.22, 40.16], [-4.54, 1.17, 40.17], [-7.15, 3.86, 39.64], [-8.09, -0.85, 39.63], [-3.53, 0.69, 39.64], [-8.41, -0.64, 38.44], [-3.56, 0.3, 38.45], [-6.79, 4.03, 38.45], [-8.31, -4.7, 38.05], [-7.41, -5.57, 38.04], [-8.01, -3.49, 38.05], [-1.28, 2.08, 38.08], [-6.24, 1.23, 38.06], [-1.05, -0.6, 38.34], [-5.21, -4.04, 38.35], [-2.22, 4.76, 38.35], [-4.93, 8.18, 37.68], [-4.7, 6.02, 37.69], [-2.95, 7.3, 37.69], [-4.2, 7.17, 37.68], [-4.15, 3.06, 37.89], [-8.89, 2.14, 37.91], [-5.72, -1.51, 37.91], [-5.96, -1.64, 36.69], [-3.88, 2.88, 36.68], [-8.87, 2.42, 36.68], [-6.31, -0.64, 36.03], [-4.53, 2.05, 36.03], [-7.82, 2.23, 36.03], [-9.9, 2.89, 36.15], [-5.85, -2.77, 36.16], [-2.94, 3.53, 36.16]], "relaxed_positions_A": [[-6.17, -1.19, 6.71], [-4.11, -0.0, 8.2], [-4.11, -2.37, 10.03], [-6.17, -1.19, 11.88], [-6.17, -3.56, 13.65], [-4.11, -2.37, 16.64], [-6.17, -1.19, 18.15], [-6.17, -3.56, 19.95], [-4.11, -2.37, 21.8], [-6.17, -1.19, 23.57], [-6.17, -3.56, 26.56], [-4.11, -2.37, 28.06], [-6.16, -1.19, 29.89], [-4.11, 7.13, 31.7], [-4.07, -2.37, 33.48], [-8.22, 2.37, 6.71], [-6.17, 3.56, 8.2], [-6.16, 1.19, 10.03], [-8.23, 2.37, 11.88], [-8.23, 0.0, 13.65], [-6.17, 1.19, 16.64], [-8.23, 2.37, 18.15], [-8.23, 0.0, 19.95], [-6.17, 1.19, 21.8], [-8.23, 2.37, 23.57], [-8.23, 0.0, 26.56], [-6.17, 1.19, 28.06], [-8.24, 2.37, 29.89], [-4.11, 0.01, 31.7], [-6.17, 1.18, 33.43], [-4.11, 2.37, 6.71], [-2.05, 3.56, 8.2], [-2.05, 1.19, 10.03], [-4.11, 2.37, 11.88], [-4.11, 0.0, 13.65], [-2.06, 1.19, 16.64], [-4.11, 2.37, 18.15], [-4.11, 0.0, 19.95], [-2.06, 1.19, 21.8], [-4.11, 2.37, 23.57], [-4.11, 0.0, 26.56], [-2.06, 1.19, 28.06], [-4.12, 2.38, 29.9], [-0.02, 0.01, 31.76], [-2.06, 1.18, 33.52], [-6.17, 5.94, 6.71], [-4.11, 7.12, 8.2], [-4.11, 4.75, 10.03], [-6.17, 5.94, 11.88], [-6.17, 3.56, 13.65], [-4.11, 4.75, 16.64], [-6.17, 5.94, 18.15], [-6.17, 3.56, 19.95], [-4.11, 4.75, 21.8], [-6.17, 5.94, 23.57], [-6.17, 3.56, 26.56], [-4.11, 4.75, 28.06], [-6.19, 5.95, 29.89], [-2.04, 3.58, 31.76], [-4.14, 4.78, 33.47], [-8.22, -4.75, 6.71], [-6.17, -3.56, 8.2], [-8.22, 4.75, 10.03], [-8.23, -4.75, 11.88], [-10.28, 3.56, 13.65], [-8.23, 4.75, 16.64], [-8.23, -4.75, 18.15], [-10.28, 3.56, 19.95], [-8.23, 4.75, 21.8], [-8.23, -4.75, 23.57], [-10.28, 3.56, 26.56], [-8.23, 4.75, 28.06], [-8.23, -4.75, 29.92], [-6.18, 3.56, 31.7], [-8.22, 4.74, 33.52], [-2.05, 5.94, 6.71], [-8.22, -0.0, 8.2], [-8.22, -2.37, 10.03], [-2.06, 5.94, 11.88], [-2.06, 3.56, 13.65], [-8.23, -2.37, 16.64], [-2.06, 5.94, 18.15], [-2.06, 3.56, 19.95], [-8.23, -2.37, 21.8], [-2.06, 5.94, 23.57], [-2.06, 3.56, 26.56], [-8.23, -2.37, 28.06], [-2.06, 5.92, 29.89], [-6.17, -3.58, 31.76], [-8.23, -2.36, 33.52], [-2.05, -1.19, 6.71], [-10.28, 3.56, 8.2], [-2.05, 8.31, 10.03], [-2.06, -1.19, 11.88], [-4.11, 7.12, 13.65], [-2.06, 8.31, 16.64], [-2.06, -1.19, 18.15], [-4.11, 7.12, 19.95], [-2.06, 8.31, 21.8], [-2.06, -1.19, 23.57], [-4.11, 7.12, 26.56], [-2.06, 8.31, 28.06], [-2.04, -1.18, 29.88], [-8.22, -0.0, 31.7], [-2.06, 8.27, 33.47], [-8.59, -1.0, 58.01], [-3.15, 0.32, 58.02], [-7.04, 4.4, 58.02], [-3.01, -1.85, 58.06], [-5.22, 5.59, 58.06], [-2.31, 7.1, 58.06], [-2.95, -0.78, 57.46], [-6.18, 5.11, 57.46], [-1.41, 6.51, 57.46], [-6.3, 5.33, 56.21], [-1.56, 6.28, 56.21], [-2.68, -0.78, 56.21], [-6.25, 1.23, 56.2], [-5.55, 0.2, 56.18], [-5.72, 2.36, 56.2], [-7.5, 1.14, 56.19], [-4.19, 7.17, 56.14], [-7.36, -1.71, 55.88], [-3.16, 1.75, 55.88], [-8.25, 3.66, 55.88], [-0.95, 3.32, 56.24], [-0.43, 1.22, 56.23], [-7.1, -4.4, 56.23], [-8.31, -4.71, 56.24], [-2.07, 9.05, 55.68], [-4.84, -2.61, 55.69], [-3.63, 4.38, 55.68], [-3.26, 4.53, 54.5], [-2.38, 9.3, 54.5], [-4.89, -3.01, 54.5], [-3.36, 5.64, 53.95], [-3.29, 8.66, 53.94], [-5.93, 7.21, 53.95], [-5.97, -2.94, 53.86], [-2.79, 3.56, 53.87], [-10.0, 3.07, 53.87], [-2.45, 0.57, 53.64], [-7.57, 4.85, 53.64], [-8.73, -1.73, 53.64], [-7.08, 2.74, 53.58], [-7.15, -0.25, 53.58], [-4.52, 1.19, 53.58], [-7.13, 3.86, 53.02], [-8.09, -0.86, 53.01], [-3.53, 0.68, 53.02], [-8.37, -0.6, 51.83], [-3.61, 0.28, 51.84], [-6.75, 3.98, 51.84], [-8.31, -4.71, 51.65], [-7.47, -5.65, 51.65], [-7.91, -3.52, 51.65], [-1.31, 2.16, 51.65], [-6.25, 1.22, 51.5], [-1.11, -0.56, 51.5], [-5.22, -4.12, 51.51], [-2.14, 4.78, 51.5], [-2.97, -2.59, 51.36], [-4.58, 5.97, 51.36], [-2.96, 7.42, 51.36], [-4.19, 7.16, 51.37], [-4.11, 3.03, 51.17], [-8.89, 2.17, 51.17], [-5.75, -1.53, 51.17], [-5.37, -1.38, 49.98], [-4.43, 3.29, 49.98], [-8.96, 1.75, 49.99], [-5.45, -0.26, 49.43], [-5.36, 2.65, 49.42], [-7.94, 1.26, 49.43], [-1.81, 8.96, 49.35], [-4.89, -2.36, 49.35], [-3.82, 4.19, 49.34], [-6.57, 5.37, 49.22], [-1.44, 6.0, 49.22], [-2.49, -0.58, 49.21], [-0.88, 3.89, 49.14], [-0.95, 0.96, 49.13], [-6.62, -4.76, 49.14], [-0.96, 5.02, 48.59], [-1.88, 0.32, 48.58], [-7.66, 5.43, 48.59], [-2.2, 0.59, 47.39], [-7.73, 5.03, 47.4], [-8.8, -1.96, 47.4], [-4.19, 7.16, 47.21], [-3.36, 6.22, 47.21], [-3.79, 8.36, 47.22], [-5.43, 6.91, 47.21], [-8.31, -4.71, 47.06], [-5.22, 4.19, 47.06], [-9.34, 0.63, 47.07], [-4.19, -1.15, 47.06], [-7.09, 2.16, 46.92], [-6.64, 0.03, 46.93], [-5.02, 1.48, 46.92], [-6.25, 1.22, 46.93], [-6.17, -2.91, 46.73], [-2.72, 3.36, 46.73], [-9.87, 3.22, 46.73], [-9.48, 3.37, 45.54], [-6.49, -2.64, 45.54], [-2.78, 2.94, 45.55], [-7.5, -6.19, 44.99], [-7.42, -3.28, 44.98], [-1.77, 2.45, 44.99], [-3.87, 3.02, 44.91], [-9.0, 2.39, 44.91], [-5.88, -1.75, 44.9], [-8.63, -0.57, 44.79], [-3.49, 0.06, 44.78], [-6.6, 4.17, 44.77], [-2.94, -2.05, 44.71], [-5.06, 5.71, 44.69], [-2.51, 7.11, 44.7], [-3.02, -0.92, 44.15], [-5.99, 5.07, 44.14], [-1.49, 6.62, 44.15], [-6.32, 5.34, 42.95], [-1.56, 6.21, 42.96], [-2.63, -0.77, 42.96], [-6.25, 1.22, 42.77], [-5.41, 0.29, 42.77], [-5.85, 2.42, 42.78], [-7.48, 0.97, 42.77], [-4.19, 7.16, 42.63], [-7.28, -1.74, 42.63], [-3.17, 1.82, 42.63], [-8.31, 3.6, 42.62], [-0.92, 3.35, 42.48], [-0.47, 1.22, 42.49], [-7.08, -4.46, 42.48], [-8.31, -4.71, 42.49], [-2.05, 8.97, 42.29], [-4.77, -2.58, 42.3], [-3.7, 4.41, 42.29], [-3.32, 4.54, 41.11], [-2.35, 9.23, 41.11], [-4.85, -2.97, 41.11], [-3.41, 5.65, 40.53], [-3.27, 8.6, 40.53], [-5.9, 7.24, 40.54], [-5.94, -2.87, 40.49], [-2.86, 3.55, 40.5], [-9.95, 3.0, 40.49], [-2.44, 0.58, 40.33], [-7.61, 4.84, 40.32], [-8.71, -1.75, 40.33], [-7.1, 2.73, 40.24], [-7.14, -0.26, 40.24], [-4.52, 1.2, 40.23], [-7.17, 3.85, 39.68], [-8.07, -0.88, 39.69], [-3.51, 0.7, 39.68], [-8.38, -0.62, 38.5], [-3.57, 0.3, 38.5], [-6.79, 4.0, 38.5], [-8.3, -4.71, 38.13], [-7.42, -5.6, 38.13], [-7.96, -3.51, 38.13], [-1.28, 2.1, 38.16], [-6.24, 1.23, 38.08], [-1.06, -0.6, 38.27], [-5.19, -4.07, 38.27], [-2.19, 4.78, 38.27], [-4.95, 8.16, 37.75], [-4.66, 6.0, 37.74], [-2.94, 7.33, 37.75], [-4.18, 7.17, 37.74], [-4.15, 3.06, 37.98], [-8.87, 2.13, 37.98], [-5.7, -1.5, 37.99], [-6.04, -1.62, 36.77], [-3.87, 2.81, 36.76], [-8.8, 2.48, 36.76], [-6.49, -0.63, 36.17], [-4.51, 1.93, 36.16], [-7.71, 2.37, 36.16], [-9.82, 2.93, 36.2], [-5.9, -2.73, 36.2], [-2.95, 3.45, 36.21]], "largest_force_eV_per_A": 0.153}, "notes_on_the_results": {"warnings": ["The slab of Sb₂TeSe₂ carries a field, by which its levels are put 0.64 eV lower at the interface than in its middle. The values are less sure for that.", "In the slab of Sb₂TeSe₂, the elements' potentials have shifted from the bulk's by amounts that differ by 0.33 eV, and their mean places its edges.", "Spin–orbit coupling may close or invert Sb₂TeSe₂'s gap, so its edges may be out by a few tenths of an eV.", "The comparison with measurements had no search of the whole zone, and took every spin–orbit shift from r²SCAN, so it doesn't test how the edges of Sb₂TeSe₂ are found here."], "why_null": "Values of bare_ionisation_energy_eV and bare_electron_affinity_eV that aren't known to be sound are left out."}, "run_times": ["structure search with the learned potential PET-MAD and D3 (285 atoms): 1,312 s on 16 vCPUs (AMD EPYC).", "r²SCAN+rVV10 potentials and edges of a bulk crystal in our DFT code, 2 runs (5 to 36 atoms): 6 s each on 16 vCPUs (AMD EPYC).", "HSE06 band edges of a bulk crystal in our DFT code (5 atoms): 21 s on 16 vCPUs (Intel Xeon).", "HSE06 band edges of a bulk crystal in our DFT code (36 atoms): 16 s on 60 vCPUs (AMD EPYC).", "r²SCAN+rVV10 relaxation of a slab in our DFT code, 3 runs (105 to 285 atoms): 207 to 4,028 s each on 16 vCPUs (AMD EPYC, Intel Xeon).", "r²SCAN+rVV10 single point of a slab in our DFT code, 3 runs (105 to 285 atoms): 63 to 772 s each on 16 vCPUs (AMD EPYC, Intel Xeon).", "HSE06 band edges of Sb₂TeSe₂, at listed points and over the zone, in our DFT code (5 atoms): 22 s on 16 vCPUs (Intel Xeon).", "HSE06 band edges of Sb₂TeSe₂ over the zone, without and with spin–orbit coupling, each started from r²SCAN, in our DFT code (5 atoms): 251 s on 16 vCPUs (Intel Xeon).", "HSE06 band edges of SrN₂O₆, at listed points and over the zone, in our DFT code (36 atoms): 21 s on 16 vCPUs (AMD EPYC)."]}